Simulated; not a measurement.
{"material": "P4₂/n Nb₃Si(100) on Fm-3m MgS(100)", "family": "metals on semiconductors and insulators", "design": {"substrate": "MgS", "film": "Nb3Si", "fit": 1}, "method": "One abrupt interface between two stoichiometric slabs in vacuum, at 0 K, with the film strained to the substrate. Indices are on the axes of each space group's standard setting. Each crystal was relaxed beforehand in r²SCAN+rVV10 in VASP. The learned potential PET-MAD ranked its faces and endings, and with D3 chose the arrangement, and but for magnetic metals and some other magnets set the film's thinning and inner displacements and each slab's far face, which DFT holds as they are. r²SCAN+rVV10 in our DFT code (PAW, 480 eV, dipole correction) relaxed up to 6 Å on each side of the interface, and the same atoms of each slab alone, for up to three pairs of endings. The values are those of the pair with the highest work of separation less the cost of its two cuts, which is the potential's less what the bare slabs gain in DFT. Band edges are those of the unstrained bulk crystals in HSE06, plus any spin–orbit shift from r²SCAN in VASP, lined up by the atoms' potentials in each slab's middle, and followed to the interface along any field there.", "check_against_measurements": {"summary": "The barriers were compared with published measurements on 249 pairs, whatever face was measured and with a pair's two barriers related by its measured gap, and were 0.45 eV off for electrons and 0.53 for holes (root mean square), with the largest misses on wide gaps. Their differences between two substrates under one metal beat predicting none, though for electrons only narrowly without the gaps of over 5 eV, but those between two metals on one substrate didn't: they were 0.44 eV off against 0.38, though 70% of those measured at 0.2 eV or more had the right sign. The works were compared with those of 62 pairs, mostly from liquid drops on ceramics or glass and then raised by 28% (the median by which the solid metals' calculated surface energies exceed their liquids' measured surface tensions), and were 0.76 J/m² too high on average, most of all on nitrides, SiC and diamond, and their differences were worse than predicting none (1.04 against 0.54 J/m²). The dipole is unchecked. Where two metals' barriers were calculated to differ by 0.65 eV or more, the measured difference was typically a third of that, so a ranking of metals is the calculation's, and may not hold in real contacts. The 25 electron barriers that were calculated at 0.6 eV or less, with 1.5 eV or more for holes, were 0.5 eV too low on average. About a fifth of the library was added after this comparison: most of its magnets, ordered alloys and semimetals, every crystal of over 24 atoms, and those with Pr, Nd or a noble gas. Eleven electron barriers with those metals, seven of them Cr's, were then 0.77 eV off, or 0.43 without Cr on BN, which was 2.2 eV too low. Three more were stopped unfinished.", "properties": {"electron barrier": {"bar": "missed, with an error in a change of substrate of 0.63 eV, against a bar of 0.40 and 1.31 for predicting no change", "least_change_taken_as_resolved": "0.65 eV"}, "hole barrier": {"bar": "missed, with an error in a change of substrate of 0.80 eV, against a bar of 0.40 and 1.71 for predicting no change", "least_change_taken_as_resolved": "0.8 eV"}}, "failed": {"a barrier's change between two metals on one substrate": "an error of 0.44 eV, against a bar of 0.40 and 0.38 for predicting no change", "work of separation": "an error in a change of 1.04 J/m², against a bar of 0.45 and 0.54 for predicting no change"}}, "known_limit": "Against measurements of liquid metals on crystals with a gap, this method's works of separation did worse than predicting no change. They are those of ideal, clean faces, and can be many times the measured ones, above all on diamond, SiC and nitrides. Our DFT code often warns that a k-mesh, which is shifted off Γ, lacks the crystal's symmetry. For 107 bulk crystals with that warning, the HSE06 gaps were within 0.1 eV of VASP's. Its effect on the slabs is untested.", "warnings": ["Only those faces of Nb₃Si that have small cells were tried, so it may have one of lower energy.", "Nothing tests how far the two crystals would react in time, or whether this interface could be grown. Other faces, endings or oxygen contents can give very different values."], "substrate": {"formula": "MgS", "space_group": "Fm-3m", "lattice_lengths_A": [5.18, 5.18, 5.18], "face": "(100)", "cells_in_the_ending": 1, "outer_planes_before_relaxing": "MgS, MgS at 2.6 Å", "on_the_relaxed_bare_face": "each element's outermost atom lies at a depth of 0.0 Å for S and 0.2 Å for Mg", "hse06_gap_eV": 3.83, "r2scan_rvv10_gap_without_spin_orbit_coupling_eV": 3.46, "spin_orbit_coupling_included": false, "bare_ionisation_energy_eV": 5.99, "bare_electron_affinity_eV": 2.16}, "film": {"formula": "Nb3Si", "space_group": "P4_2/n", "lattice_lengths_A": [10.206, 10.206, 5.192], "face": "(100)", "cells_in_the_ending": 1, "outer_planes_before_relaxing": "Nb₂, NbSi at 0.8 Å, NbSi at 1.2 Å, Nb₂ at 1.9 Å", "on_the_relaxed_bare_face": "each element's outermost atom lies at a depth of 0.0 Å for Nb and 0.3 Å for Si", "note": "The lattice lengths are the unstrained crystal's, and the bare levels the strained film's.", "bare_work_function_eV": 3.62}, "fit": "1 cell of Nb₃Si(100) on 4 of MgS(100), with [001] along [001], in 53.7 Å² and 104 atoms; the film is strained by +1.5% and −0.2% in the plane and −0.7% along its normal", "values": {"electron_barrier_eV": 0.94, "hole_barrier_eV": 2.89, "work_of_separation_J_per_m2": 1.43, "shortest_distance_across_A": 2.55, "interface_dipole_eV": 0.51}, "standard_errors": {}, "definitions": {"electron_barrier_eV": "The substrate's conduction edge less the Fermi level.", "hole_barrier_eV": "The Fermi level less the substrate's valence edge.", "work_of_separation_J_per_m2": "The energy to part the interface into two relaxed slabs, with the film still strained.", "shortest_distance_across_A": "The shortest distance between an atom of the substrate and one of the film.", "interface_dipole_eV": "How far joining raises the film's levels against the substrate's, from where a common vacuum level puts them."}, "search": ["the learned potential PET-MAD, with D3's dispersion, relaxed 30 placings of 3 pairs of endings, and has a work of separation of 1.72 J/m² for this one", "MgS ends, before relaxing and in one cell of its face, in MgS, MgS at 2.6 Å", "Nb₃Si ends, before relaxing and in one cell of its face, in Nb₂, NbSi at 0.8 Å, NbSi at 1.2 Å, Nb₂ at 1.9 Å"], "other_endings": ["in the same DFT with Nb₃Si ending in Nb, Nb₂Si at 0.6 Å, Nb₂Si at 1.5 Å, Nb at 2.1 Å, which ranks 0.09 J/m² behind: electron barrier 0.95 eV, hole barrier 2.88 eV, dipole +0.80 eV and work of separation 1.33 J/m², with a bare work function of 3.91 eV for Nb₃Si and Nb–S nearest across (its joined cell's furthest atom, of S, moved 0.56 Å)", "in the same DFT with Nb₃Si ending in NbSi, Nb at 0.6 Å, Nb₂ at 1.2 Å, NbSi at 1.9 Å (the cut goes through a plane of Nb₂Si, and leaves it partly filled, with NbSi), which ranks 0.29 J/m² behind: electron barrier 0.90 eV, hole barrier 2.94 eV, dipole +1.26 eV and work of separation 1.23 J/m², with a bare work function of 4.31 eV for Nb₃Si and Si–Mg nearest across (its joined cell's furthest atom, of S, moved 1.03 Å)"], "bonding": "shortest distance across 2.55 Å (Nb–S, the film's atom first); contacts within 1.17 times their covalent radii and 0.7 Å of both atoms' shortest: Nb–S 11.2 per nm² at 2.55–2.87 Å, Si–Mg 3.7 per nm² at 2.78–2.91 Å, Nb–Mg 11.2 per nm² at 2.90–3.32 Å", "structure": {"cell_A": [[3.663, 3.663, 0.0], [-7.326, 7.326, 0.0], [0.0, 0.0, 46.08]], "symbols": "Mg S Mg S Mg S Mg S Mg S Mg S Mg S Mg S Mg S Mg S Mg S Mg S Mg S Mg S Mg S Mg S Mg S Mg S Mg S Mg S Mg S Mg S Mg S Mg S Mg S Mg S Mg S Mg S Nb Nb Si Nb Nb Si Nb Nb Nb Nb Si Nb Nb Si Nb Nb Nb Nb Si Nb Nb Si Nb Nb Nb Nb Si Nb Nb Si Nb Nb Nb Nb Si Nb Nb Si Nb Nb Nb Nb Si Nb Nb Si Nb Nb", "substrate_atoms": 56, "positions_from_the_learned_potential_A": [[-0.0, 7.32, 7.25], [-1.83, 5.49, 7.07], [-1.83, 5.49, 9.68], [-3.66, 7.32, 9.76], [-3.66, 3.66, 12.32], [-1.83, 5.49, 12.32], [-1.83, 5.49, 14.91], [-0.0, 3.66, 14.91], [-3.66, 3.66, 17.5], [-1.83, 5.49, 17.5], [-1.84, 5.54, 20.03], [-3.61, 3.64, 20.19], [-3.7, 3.86, 22.8], [-1.77, 5.55, 23.09], [-3.67, 7.32, 7.25], [-1.83, 9.15, 7.07], [-1.83, 9.16, 9.68], [-3.66, 10.99, 9.76], [-3.66, 7.33, 12.32], [-1.83, 9.16, 12.32], [-1.83, 9.16, 14.91], [-0.0, 7.33, 14.91], [-3.66, 7.33, 17.5], [-1.83, 9.16, 17.5], [-5.47, 5.49, 20.05], [-3.64, 7.33, 20.12], [-3.61, 7.34, 22.72], [-5.46, 5.51, 22.51], [3.66, 3.66, 7.25], [-5.5, 9.15, 7.07], [-5.49, 9.16, 9.68], [-0.0, 3.66, 9.76], [0.0, 0.0, 12.32], [1.83, 1.83, 12.32], [1.83, 1.83, 14.91], [-3.66, 7.33, 14.91], [0.0, 0.0, 17.5], [1.83, 1.83, 17.5], [-5.49, 9.11, 20.06], [3.61, 3.68, 20.13], [-3.62, 10.81, 22.66], [1.75, 1.79, 22.9], [-0.0, 3.66, 7.25], [1.83, 5.49, 7.07], [1.83, 5.49, 9.68], [-0.0, 7.32, 9.76], [0.0, 3.66, 12.32], [-1.83, 1.83, 12.32], [-1.83, 1.83, 14.91], [3.66, 3.66, 14.91], [0.0, 3.66, 17.5], [-1.83, 1.83, 17.5], [1.82, 5.5, 20.04], [-0.02, 3.67, 20.09], [-0.02, 3.66, 22.48], [1.81, 5.5, 22.81], [1.87, 5.43, 39.01], [-4.53, 9.93, 38.29], [0.14, 3.51, 38.78], [-2.92, 4.66, 38.31], [-0.46, 5.91, 37.74], [-3.95, 7.31, 37.95], [0.58, 1.14, 37.56], [-1.99, 9.05, 37.2], [-1.51, 3.31, 36.56], [1.54, 3.89, 36.46], [-3.96, 3.98, 35.88], [-2.6, 6.23, 35.87], [-4.76, 8.25, 35.55], [-3.39, 10.54, 35.51], [0.21, 5.28, 34.79], [-0.25, 2.03, 34.66], [-1.9, 8.85, 34.22], [-2.51, 4.21, 33.72], [-3.64, 6.87, 33.57], [2.27, 3.09, 33.5], [-6.1, 7.6, 32.76], [-0.18, 3.82, 32.68], [-1.31, 6.48, 32.53], [1.73, 5.52, 32.07], [-3.57, 8.6, 31.57], [-4.07, 5.44, 31.44], [3.16, 3.74, 30.86], [0.9, 2.38, 30.76], [-1.23, 4.49, 30.42], [0.14, 6.75, 30.32], [-5.46, 6.84, 29.72], [-2.32, 7.37, 29.62], [1.89, 5.3, 29.14], [-4.42, 9.59, 28.61], [0.19, 3.39, 28.56], [-3.34, 4.8, 28.4], [-0.59, 5.89, 27.68], [-4.0, 7.24, 27.56], [0.63, 1.04, 27.54], [-2.06, 8.99, 26.91], [-1.54, 3.31, 26.64], [1.59, 3.83, 26.5], [-3.91, 3.98, 25.74], [-2.55, 6.22, 25.59], [-4.91, 8.24, 25.35], [-3.49, 10.47, 25.42], [0.25, 5.28, 24.85], [-0.21, 1.96, 24.81]], "relaxed_positions_A": [[-0.0, 7.32, 7.25], [-1.83, 5.49, 7.07], [-1.83, 5.49, 9.68], [-3.66, 7.32, 9.76], [-3.66, 3.66, 12.32], [-1.83, 5.49, 12.32], [-1.83, 5.49, 14.91], [0.0, 3.66, 14.91], [-3.66, 3.66, 17.5], [-1.83, 5.49, 17.5], [-1.85, 5.54, 20.15], [-3.62, 3.64, 20.13], [-3.72, 3.88, 22.86], [-1.79, 5.56, 23.02], [-3.67, 7.32, 7.25], [-1.83, 9.15, 7.07], [-1.83, 9.16, 9.68], [-3.66, 10.99, 9.76], [-3.66, 7.33, 12.32], [-1.83, 9.16, 12.32], [-1.83, 9.16, 14.91], [0.0, 7.33, 14.91], [-3.66, 7.33, 17.5], [-1.83, 9.16, 17.5], [-5.48, 5.48, 20.06], [-3.65, 7.33, 20.08], [-3.61, 7.33, 22.77], [-5.48, 5.51, 22.48], [3.66, 3.66, 7.25], [-5.5, 9.15, 7.07], [-5.49, 9.16, 9.68], [-0.0, 3.66, 9.76], [0.0, 0.0, 12.32], [1.83, 1.83, 12.32], [1.83, 1.83, 14.91], [-3.66, 7.33, 14.91], [0.0, 0.0, 17.5], [1.83, 1.83, 17.5], [-5.49, 9.1, 20.15], [3.61, 3.68, 20.1], [-3.62, 10.8, 22.68], [1.77, 1.77, 22.87], [-0.0, 3.66, 7.25], [1.83, 5.49, 7.07], [1.83, 5.49, 9.68], [-0.0, 7.32, 9.76], [0.0, 3.66, 12.32], [-1.83, 1.83, 12.32], [-1.83, 1.83, 14.91], [3.66, 3.66, 14.91], [0.0, 3.66, 17.5], [-1.83, 1.83, 17.5], [1.82, 5.5, 20.08], [-0.01, 3.67, 20.08], [-0.02, 3.68, 22.5], [1.82, 5.51, 22.73], [1.85, 5.42, 39.06], [-4.55, 9.92, 38.33], [0.12, 3.5, 38.83], [-2.94, 4.65, 38.35], [-0.48, 5.9, 37.78], [-3.97, 7.3, 37.99], [0.56, 1.13, 37.6], [-2.01, 9.04, 37.25], [-1.53, 3.3, 36.6], [1.52, 3.87, 36.5], [-3.98, 3.97, 35.92], [-2.62, 6.22, 35.91], [-4.78, 8.24, 35.6], [-3.41, 10.53, 35.55], [0.19, 5.27, 34.83], [-0.27, 2.02, 34.7], [-1.92, 8.84, 34.26], [-2.53, 4.2, 33.76], [-3.66, 6.86, 33.62], [2.25, 3.08, 33.54], [-6.12, 7.59, 32.8], [-0.2, 3.81, 32.72], [-1.34, 6.46, 32.58], [1.71, 5.51, 32.11], [-3.59, 8.59, 31.61], [-4.1, 5.43, 31.49], [3.14, 3.73, 30.9], [0.88, 2.36, 30.81], [-1.25, 4.48, 30.46], [0.12, 6.73, 30.37], [-5.48, 6.82, 29.77], [-2.34, 7.34, 29.64], [1.91, 5.31, 29.17], [-4.42, 9.58, 28.68], [0.2, 3.41, 28.59], [-3.36, 4.81, 28.47], [-0.59, 5.89, 27.69], [-4.05, 7.23, 27.62], [0.61, 1.06, 27.56], [-2.09, 8.98, 26.95], [-1.53, 3.28, 26.66], [1.58, 3.86, 26.49], [-3.91, 4.02, 25.76], [-2.53, 6.25, 25.71], [-4.92, 8.28, 25.45], [-3.47, 10.47, 25.44], [0.37, 5.38, 24.82], [-0.31, 1.91, 24.77]], "largest_force_eV_per_A": 0.061}, "run_times": ["structure search with the learned potential PET-MAD and D3 (104 atoms): 150 s on 16 vCPUs (Intel Xeon).", "r²SCAN+rVV10 potentials and edges of a bulk crystal in our DFT code (2 atoms): 3 s on 16 vCPUs (AMD EPYC).", "HSE06 band edges of a bulk crystal in our DFT code (2 atoms): 4 s on 16 vCPUs (AMD EPYC).", "r²SCAN+rVV10 relaxation of a slab in our DFT code, 7 runs (48 to 104 atoms): 40 to 757 s each on 16 vCPUs (AMD EPYC, Intel Xeon).", "r²SCAN+rVV10 single point of a slab in our DFT code, 7 runs (48 to 104 atoms): 42 to 341 s each on 16 vCPUs (AMD EPYC, Intel Xeon)."]}